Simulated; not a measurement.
{"formula": "BaMnGeS4", "space_group": "Fdd2", "property": "effective masses", "method": {"name": "r²SCAN+rVV10 without spin–orbit coupling or phonons, as the bare bands' conductivity masses, averaged over each edge's carriers at 300 K", "program": "The DFT code and BoltzTraP2 26.3.1", "known_error": "We have no test on magnets or on bands as narrow as its holes', whose masses depend strongly on the functional, and whose real carriers often hop as small polarons."}, "notes": ["A carrier's mass is the harmonic mean over directions.", "The distance to the next band is the least at one k-point, among the states within 0.1 eV of the edge.", "The moments are held in their order, which a real crystal may have lost at 300 K. Another order, even of nearly the same energy, can halve or double a heavy mass.", "Values are capped at 50 mₑ. A heavier mass is only rough, and the interpolation's noise can make it far too light.", "The remaining notes are on the crystal's structure and ground state.", "Without a U, the gap in r²SCAN+rVV10 of a compound with moments on an open d shell can be several times too narrow.", "r²SCAN+rVV10 can choose the wrong magnetic order, or give one to a crystal that really has none."], "values": {"electron_mass_mₑ": 1.8, "electron_masses_by_direction_mₑ": {"along b": 1.4, "along c": 1.8, "along a": 2.4}, "electron_density_of_states_mass_mₑ": 1.5, "effective_density_of_conduction_states_at_300_K_per_cm3": 4.8e+19, "conduction_bottom_at": "Γ", "distance_to_the_next_conduction_band_of_its_spin_eV": 0.15, "hole_mass_mₑ": 11, "hole_masses_by_direction_mₑ": {"along b": 4.9, "along c": 15, "along a": "over 50"}, "hole_density_of_states_mass_mₑ": 7.0, "effective_density_of_valence_states_at_300_K_per_cm3": 4.7e+20, "valence_top_at": "Γ", "distance_to_the_next_valence_band_of_its_spin_eV": 0.0}, "structure": {"cell": {"a": 21.155, "b": 21.721, "c": 12.515}, "sites": [["Ba", "8a", 0, 0, 0], ["Ba", "8a", 0, 0, 0.4917], ["Ba", "16b", 0.0029, 0.2487, 0.9958], ["Mn", "16b", 0.0757, 0.3743, 0.2852], ["Mn", "16b", 0.1112, 0.3764, 0.7528], ["Ge", "16b", 0.0684, 0.1252, 0.2069], ["Ge", "16b", 0.1114, 0.1252, 0.7479], ["S", "16b", 0.0264, 0.3749, 0.6293], ["S", "16b", 0.0309, 0.1239, 0.8602], ["S", "16b", 0.049, 0.1265, 0.38], ["S", "16b", 0.0521, 0.3753, 0.0999], ["S", "16b", 0.1181, 0.0459, 0.6355], ["S", "16b", 0.1174, 0.2056, 0.6379], ["S", "16b", 0.1199, 0.0446, 0.1399], ["S", "16b", 0.1204, 0.2047, 0.1376]], "relaxed_in": "r²SCAN+rVV10", "starting_structure": "a guess, made by putting other elements into another crystal's structure, and relaxing or resizing it with learned potentials"}, "ground_state": {"method": "r²SCAN+rVV10", "program": "dft", "energy_above_hull_meV_per_atom": 0, "magnetic_order": "antiferromagnetic"}, "notes_on_the_results": {"notes": ["Holes, whose edge lies at Γ: 4.87 mₑ along b, 15.0 along c and 72 along a, with a harmonic mean of 10.5. Their density-of-states mass, with all bands and valleys, is 7.04 mₑ. At the edge's own wavevector, the next band of its spin lies 0.09 eV lower. Among the states within 0.1 eV of the edge, that vertical distance falls to zero."]}, "run_times": {"this_property": ["r²SCAN+rVV10 single point with band energies, 8 runs (56 atoms, 3×3×3 k-mesh, spin-polarised): from 2.3 min (bands at 15 k-points) to 17 min (bands at 130 k-points) on 16 vCPUs, summing to 68 min.", "BoltzTraP2, band interpolation and Boltzmann transport (56 atoms, 24 bands, 367 irreducible k-points): 7 s on 4 vCPUs (Intel Xeon).", "Together these used 18 vCPU-hours."]}}